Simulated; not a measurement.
{"reaction": "SiH(CH3)2(N(CH3)2) + Al(CH3)3 → Si(CH3)3(N(CH3)2) + AlH(CH3)2", "what": "Exchange of ligands in the gas: H on Si changes places with CH3 on the Al of Al(CH3)3.", "about": "One reaction of two uncharged molecules in the gas. The first is a precursor for atomic layer or chemical vapour deposition, a fragment of one or the product of its earlier exchanges, and the other a co-reactant, etchant, by-product or radical that it may meet. Such reactions run where doses overlap, and are only analogues of those on a surface. The reaction was listed by rule, so the same pair may react faster in another way, and its molecules may never have been made. Each is taken as a monomer, though some, such as BH3 and many of Al's, dimerise. Formulas show which atoms are joined, and no multiple bonds.", "method": {"program": "PySCF 2.15.1, in Gaussian basis sets with density fitting. Elements beyond Kr have scalar-relativistic core potentials, and lighter ones no relativity.", "search": "The learned potential OrbMol-v2 searched each molecule's shapes, conformers and spins. It sought the path from random guesses with the bonds half made, and by drawing the free molecules together, and followed each saddle down on both sides. Isomers of one complex are taken to interconvert freely.", "structures": "The lowest few forms of each molecule and the lowest path's saddles were relaxed in ωB97X-D3(BJ), in def2-TZVP with def2-SVP on C and H. So were that path's intermediates, and the reactants' complex and the deepest one where the potential binds them by over 34 kJ/mol, in one whole spin. That functional also gave the harmonic vibrations (by finite differences), the dipoles, the Mayer bond orders and the Hirshfeld charges, whose free atoms are spherical, spin-restricted Hartree–Fock ones.", "energies": "Single points on those structures in def2-TZVPD, with no counterpoise correction. ωB97M-V is the main method, and each molecule has the spin that is lowest in it. Open shells are unrestricted, and so is a singlet saddle, pair's complex or molecule with a partly filled d shell, where ωB97X-D3(BJ) finds that lower. Those states were tested for stability only in that functional, from which the others start. The d⁰ molecules of Cr, Ru and Os were tested too, unless a doubt says otherwise, but are taken as open shells only where all four functionals prefer that by 8 kJ/mol or more, since exact exchange favours it. Other singlet molecules are restricted and untested. r²SCAN has no exact exchange, and usually puts barriers too low. Spin–orbit coupling is left out, but for the levels of free O, OH and halogen atoms, which are from separate first-order PBE0 runs in our DFT code.", "CCSD(T)": "On restricted Hartree–Fock orbitals with a frozen core, in def2-TZVPP, plus MP2's change on going to def2-QZVPP. It isn't extrapolated to a complete basis. Transition metals' outer s and p shells, and the d shells of Ga to Br and In to I, are correlated in these valence bases with no counterpoise correction, which overbinds their saddles and complexes (by up to 26 kJ/mol, or 39%, in a few tests in MP2).", "thermal_terms": "Ideal gases at 1 bar, of rigid rotors with unscaled harmonic vibrations, each in one conformer. The entropy of modes under about 100 cm⁻¹ is damped by Grimme's formula. All the methods share these terms.", "rates": "Transition-state theory from the free reactants over each saddle, with Eckart's tunnelling. That is in series with their meeting, as hard spheres 5 Å across, and with the products' parting, by detailed balance with such a meeting (or for a single product, with its falling apart at kT/h). They're forward rates, in the limit of high pressure, with any complex in a steady state. An error of 10 kJ/mol changes one eightfold at 300 °C. The shared entropies' error can be tenfold too, and isn't in the spread."}, "known_errors": ["Against measurements on small molecules, ωB97M-V missed three of our five marks. Its reaction enthalpies are off by 7 kJ/mol on average (8%) in 27 cases with no transition metal, which passed, and by 20 (24%) in 14 with one, which missed. Its 16 rates of abstraction are off threefold on average, which passed. Its 12 other rates are off twentyfold, and their changes between like cases by 106%, which missed. The worst are its only two of transition metals: Ti(NMe2)4 with NH3 is ten million times too slow, for no known reason, and Fe(CO)4 with H2, which changes spin, 20,000 times too fast. Its 20 activation energies are off by 7 kJ/mol (42%), which missed. In that order CCSD(T), which lacks that Ti case, is off by 6%, 16%, elevenfold, eightfold and 21%. Four more cases have no calculated rate. Nearly all the rates are of silanes and germanes, and none is of Mo, W, Ru, Rh or Ir, nor of an exchange between centres, a silylation, an addition to an oxo or a transfer of O.", "In 47 random cases with a rate, most of them small, a separate search from other random starts gave one over ten times higher in 1 (2%), by 300,000 times, and over ten times lower in 2.", "DFT refines only the potential's lowest saddle for a stage, unless that fails. "], "molecules": {"SiH(CH3)2(N(CH3)2)": {"spin": "singlet", "reacting_bonds": ["Si–H 1.49 Å, order 0.94"], "charges_e": ["Si +0.39"], "dipole_D": 0.85, "symmetry_number": 1}, "Al(CH3)3": {"spin": "singlet", "reacting_bonds": ["Al–C 1.96 Å, order 1.05"], "dipole_D": 0.01, "symmetry_number": 6}, "Si(CH3)3(N(CH3)2)": {"spin": "singlet", "reacting_bonds": ["Si–C 1.88 Å, order 1.14"], "charges_e": ["Si +0.41"], "dipole_D": 0.31, "symmetry_number": 1}, "AlH(CH3)2": {"spin": "singlet", "reacting_bonds": ["Al–H 1.59 Å, order 0.94"], "charges_e": ["Al +0.55"], "dipole_D": 0.75, "symmetry_number": 2}}, "reaction_enthalpy_at_298_K_kJ_mol": {"ωB97M-V": -4.1, "PW6B95-D3(BJ)": -1.7, "PBE0-D3(BJ)": -2.9, "r²SCAN-D4": -2.0, "CCSD(T)": -3.3, "range": "2.4 kJ/mol, of values near zero", "signs": "too near zero to tell"}, "of_which_zero_point_kJ_mol": -0.9, "reaction_entropy_at_298_K_J_mol_K": -6.4, "ωB97M-V_reaction_free_energy_at_1_bar_kJ_mol": {"100 °C": -2.0, "200 °C": -1.9, "300 °C": -1.9, "400 °C": -1.9}, "paths": [{"whole_spin": "singlet", "tries": 176, "path": "The lowest found. A lower one may exist.", "stages": [{"imaginary_mode_cm-1": "125i", "enthalpy_over_the_free_reactants_at_298_K_kJ_mol": {"ωB97M-V": 63.4, "PW6B95-D3(BJ)": 55.5, "PBE0-D3(BJ)": 56.1, "r²SCAN-D4": 58.6, "range": "7.9 kJ/mol, 14% of their mean size", "signs": "agree"}, "of_which_zero_point_kJ_mol": 14.6, "entropy_at_298_K_J_mol_K": -234.1, "parting": ["Si–H 1.59 Å, order 0.71", "Al–C 2.23 Å, order 0.41"], "forming": ["Si–C 2.04 Å, order 0.84", "Al–H 2.23 Å, order 0.15"], "other_bonds_between_the_two": ["N–Al 1.98 Å, order 0.59", "Si–Al 2.53 Å, order 0.23"], "charge_on_the_first_reactants_atoms_e": 0.0, "structure_Å": "C 0.00 0.00 0.00; H -0.65 -0.38 -0.81; H 0.51 -0.84 0.48; H -0.64 0.50 0.75; N 1.00 0.94 -0.54; C 0.32 2.04 -1.24; H 1.04 2.78 -1.58; H -0.39 2.53 -0.56; H -0.24 1.66 -2.11; Si 2.48 0.09 -1.31; H 2.54 -0.62 0.10; C 2.39 -1.63 -2.12; H 3.34 -2.15 -1.90; H 2.24 -1.63 -3.21; H 1.60 -2.22 -1.64; C 2.61 1.10 -2.94; H 3.50 0.75 -3.48; H 2.72 2.19 -2.82; H 1.74 0.91 -3.59; Al 2.36 1.50 0.78; C 2.33 0.67 2.56; H 1.71 -0.23 2.62; H 1.99 1.39 3.32; H 3.35 0.36 2.85; C 2.49 3.46 0.75; H 3.33 3.79 1.40; H 1.58 3.93 1.16; H 2.67 3.90 -0.24; C 4.10 1.08 -0.55; H 4.70 0.27 -1.01; H 4.40 2.02 -1.02; H 4.47 1.03 0.49"}], "lowest_complexes_found": [{"what": "the products' complex", "enthalpy_over_the_free_reactants_at_298_K_kJ_mol": {"ωB97M-V": -115.0, "PW6B95-D3(BJ)": -111.5, "PBE0-D3(BJ)": -110.4, "r²SCAN-D4": -111.1, "range": "4.6 kJ/mol, 4% of their mean size", "signs": "agree"}, "entropy_at_298_K_J_mol_K": -219.1, "parting": ["Si–H 3.15 Å, order 0.03", "Al–C 3.49 Å, order 0.00"], "forming": ["Si–C 1.86 Å, order 1.19", "Al–H 1.61 Å, order 0.92"], "other_bonds_between_the_two": ["N–Al 2.07 Å, order 0.45"], "charge_on_the_first_reactants_atoms_e": 0.18}, {"what": "the reactants' complex", "enthalpy_over_the_free_reactants_at_298_K_kJ_mol": {"ωB97M-V": -100.6, "PW6B95-D3(BJ)": -98.8, "PBE0-D3(BJ)": -95.8, "r²SCAN-D4": -97.6, "range": "4.8 kJ/mol, 5% of their mean size", "signs": "agree"}, "entropy_at_298_K_J_mol_K": -209.6, "parting": ["Si–H 1.48 Å, order 0.96", "Al–C 1.98 Å, order 1.04"], "forming": ["Si–C 3.42 Å, order 0.04", "Al–H 3.56 Å, order 0.00"], "other_bonds_between_the_two": ["N–Al 2.08 Å, order 0.42"], "charge_on_the_first_reactants_atoms_e": 0.33}]}], "rates": {"°C": [100, 200, 300, 400], "log10_rate_constant_cm3_per_molecule_and_s": {"ωB97M-V": [-27.4, -25.2, -23.8, -22.7], "PW6B95-D3(BJ)": [-26.3, -24.4, -23.1, -22.1], "PBE0-D3(BJ)": [-26.4, -24.4, -23.1, -22.2], "r²SCAN-D4": [-26.7, -24.7, -23.3, -22.3], "range": [1.1, 0.8, 0.7, 0.6]}, "ωB97M-V_log10_chance_per_collision": [-17.9, -15.8, -14.4, -13.4], "ωB97M-V_limited_at_300_°C_by": "a saddle", "ωB97M-V_tunnelling_factor_at_the_highest_saddle": [1.0, 1.0, 1.0, 1.0]}, "run_times": ["search over shapes, conformers and spins, with the learned potential OrbMol-v2, 4 runs (10 to 22 atoms): 15 to 74 s each on 4 vCPUs (AMD EPYC).", "ωB97X-D3(BJ) relaxations and vibrations, and single points in four functionals, in PySCF, 2 runs (19 to 22 atoms): 431 to 660 s each on 8 vCPUs (AMD EPYC).", "ωB97X-D3(BJ) relaxations and vibrations, and single points in four functionals, in PySCF, 2 runs (10 to 13 atoms): 106 to 320 s each on 4 vCPUs (AMD EPYC).", "search for a reaction's path, with the learned potential OrbMol-v2, 2 runs (32 atoms): 1,093 to 1,988 s each on 16 vCPUs (AMD EPYC, Intel Xeon).", "ωB97X-D3(BJ) saddle search and vibrations, and single points in four functionals, in PySCF (32 atoms): 2,075 s on 16 vCPUs (AMD EPYC).", "ωB97X-D3(BJ) relaxation of a complex, its vibrations, and single points in four functionals, in PySCF, 2 runs (32 atoms): 2,027 to 3,056 s each on 16 vCPUs (AMD EPYC, Intel Xeon).", "CCSD(T) in a triple-zeta basis, and MP2 in that and a quadruple-zeta one, in PySCF (19 atoms): 1,846 s on 16 vCPUs (Intel Xeon).", "CCSD(T) in a triple-zeta basis, and MP2 in that and a quadruple-zeta one, in PySCF (13 atoms): 398 s on 8 vCPUs (AMD EPYC).", "CCSD(T) in a triple-zeta basis, and MP2 in that and a quadruple-zeta one, in PySCF (22 atoms): 2,165 s on 32 vCPUs (AMD EPYC).", "CCSD(T) in a triple-zeta basis, and MP2 in that and a quadruple-zeta one, in PySCF (10 atoms): 158 s on 4 vCPUs (AMD EPYC)."]}